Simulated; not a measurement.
{"film": "amorphous In–Ga–Zn oxide (In:Ga:Zn = 2:3:1)", "defect": "one added O", "series": "Added O atoms in amorphous In–Ga–Zn oxide (In:Ga:Zn = 2:3:1), from site to site", "method": "Plane-wave PAW DFT in our DFT code, at the one k-point (¼, ¼, ¼) and at the film's own fixed lattice. r²SCAN found the structures, with the middle of a smooth cutoff at 330 eV in the searches and then at 540 eV. HSE06, DD-PBE0 and HISS are single points at those structures, at 510 eV. DD-PBE0 has 1/ε∞ = 0.282 of exact exchange, by the film's calculated ε∞, and HISS is a double range-separated hybrid. An even number of electrons was relaxed without spin, and then tested for a lower magnetic state in r²SCAN, but in the hybrids only at a peroxide's saddles with a narrow gap. \"HSE06, relaxed\" is no single point, but has each structure converged again in HSE06. At each charge DFT relaxed starting structures about the site. Where a first round of those gave a form of the wanted sort, with an even number of electrons, a learned potential proposed more. The lowest form of that sort was taken, which needn't be the lowest in the cell. Where hops were searched, it then settled, step by step, into any lower minimum that it reaches with its charge kept, either over less than 0.2 eV or, if that minimum is no hop away, by a way no higher than its lowest hop. The film wasn't annealed about it. At −2 the added O is an oxide ion like the rest, and is taken to be the one that is left over when all O are matched to the perfect film's sites by the least movement. At 0 two O are bonded, as a peroxide. The first starts lay within about 3.5 Å of the chosen O, and were followed wherever they relaxed to. The charge −1, which has one hole within 4.2 Å of the added O, was searched from their forms. A single hole counts as trapped if two atoms have at least 0.45 of its spin in r²SCAN, by Hirshfeld's moments. r²SCAN tends to spread a hole, and to distort the film too little about it. It may find none where a hybrid would, and the hybrids' single points may bind one too weakly. That, or a missed form, would make the correlation energy U too low. So a hole was also relaxed in HSE06 directly, with the metals pushed back from one O near the defect, and the spin set there. It began from r²SCAN's lowest minimum, or from the form with no hole, and r²SCAN's starts may include its result. In \"HSE06, relaxed\", levels and comparisons between sites take the lower of the two forms, unless that hole went over 4.2 Å away. Where it's over 0.1 eV the lower, those comparisons leave out the other methods' values that involve this charge, as a film's means always do. They leave out those values in every method where HSE06's hole didn't stay at the defect, and r²SCAN's lies over 0.2 eV above one that spread or went elsewhere. A hop moves the defect by over 1.5 Å, or changes which anions are bonded to each other. It keeps its charge all the way, and in r²SCAN has a barrier back of at least 0.15 eV. Ways on which the charge leaves for a band weren't aimed at, and don't count. An oxide ion often moves by pushing on the next, so any O within 3 Å of it may make that move. But where the spare's own place moves no more than 1.5 Å, it's called a rearrangement, and isn't ranked among the ion's hops. A peroxide's paths were searched without spin, so a lower one on which its two holes part would be missed. A hop's barrier is r²SCAN's highest saddle over the start, with no zero-point energy or correction for images. Where it has several, those within 0.1 eV of that one were tested too, and some lower ones, as where its prefactor is large. So was every saddle at which a peroxide's bond is over 1.6 Å long, or shared with a third O, as the hybrids raise those. Its rate adds the waiting time over any of them that lengthens the wait by a quarter or more in some method. An untested one may still be the slowest. A rate is along that one way, and counts no time in any minimum but the start. A hop's end may fall further. A single hop may be undone, so these aren't the activation energies of diffusion. Climbing-image nudged elastic bands (NEBs) ran towards the likeliest neighbouring minima. A saddle was sought at each hump, and any that converged was relaxed down both sides, until saddles, or NEBs with no hump, joined the two ends, or a few rounds had run. The lowest hops found are given, with each sort of end in turn. Rates are from harmonic transition-state theory with quantum modes and no thermal expansion, times Skodje and Truhlar's tunnelling factor for a parabolic barrier. A prefactor is one saddle's rate divided by exp(−barrier/kT), so it includes the zero-point energy, which the barrier leaves out. Every method's rate has r²SCAN's prefactor, in which any other mode within 15 cm⁻¹ of zero counts as 15. The modes are the whole cell's, at the lower cutoff. Structures and charges are r²SCAN's. A way that was still unjoined after a few rounds of NEBs was dropped, unless those put it under every joined hop, in which case more were run. In, Ga and Zn count as bonded to O, F or N within 2.65, 2.35 and 2.5 Å, and to Cl within 0.35 more. Two anions are bonded within 2.1 Å, or 2.3 with Cl. A metal's count of O leaves out an added O₂. Its bond to O is broken or made if it passes that length by 0.15 Å on both sides.", "film's_making": "The film is modelled by 8 cubic, periodic and stoichiometric cells of 174 atoms, with no surface and no hydrogen of their own. A learned potential cooled each from a melt, at 10 K/ps from 1,900 to 700 K, at no pressure. r²SCAN relaxed the cells to zero pressure, though a cube keeps a shear stress of about 1 GPa, and aged them: it put a vacancy (neutral, and +2) or a proton at each O, or a hydride beside each metal atom, relaxed, undid that and relaxed again, and kept any form that was over 0.04 eV lower with no O–O or metal–metal bond. A wider search can still find lower ones. A sputtered or ALD film isn't made so, and its structure may differ.", "known_errors": "At 14 sites of seven such defects in two compositions, r²SCAN's search was repeated with about twice the starts and paths. Two, of F and Cl in an O's place, found lower starts and hadn't ended. Of the others' 14 lowest barriers, eight stayed within 0.05 eV, and six fell, by 3 to 23%, so a lower hop is often missed. Converged again in cells four times as large, in r²SCAN at the lower cutoff, 13 barriers moved by 0.06 eV (root mean square; 4% of their mean), and one of them by about 20%. Another, which moves 26 atoms, didn't converge there. At the same structures, 94 r²SCAN barriers, none of them O₂'s, differed in VASP by 0.05 eV (root mean square; 4% of their mean), and the oxide ion's by 9%. Against the RPA at the same structures, 131 barriers of F, Cl, N₂ and the oxide ion differed by 8% in r²SCAN, 4% in HSE06, 5% in DD-PBE0 and 14% in HISS (root mean squares, over their mean of 1.3 eV). But 31 of a peroxide were on average 5% under the RPA's in r²SCAN, and 28% over it in HSE06, 33% in DD-PBE0 and 55% in HISS. These defects' prefactors weren't tested, and nor was the harmonic approximation.", "lab_check": "We know of no measured barrier or rate that is surely this defect's, so these values are unchecked.", "cell": {"atoms": "In24 Ga36 Zn12 O102", "side_Å": 13.03, "film's_density_g/cm³": 5.81}, "site": "cell 1, site 162, an O that was chosen at random, apart from its cell's others", "charges": [{"charge": "−2", "start": {"it_is": "an oxide ion", "its_anions": [{"atom": "O", "its_metals_(and_how_many_O_each_has)": "Zn at 2.00 Å (5 O), Ga at 2.04 Å (5 O), In at 2.24 Å (5 O), In at 2.28 Å (6 O)", "Bader_charge_e": -1.3}]}, "other_charges'_lowest_forms,_with_electrons_at_the_conduction_edge": {"0": {"away_Å": 3.7, "over_this_start,_with_that_move_but_no_barrier_eV": {"r²SCAN": 1.49, "HSE06": 1.72, "DD-PBE0": 2.56, "HISS": 2.39, "HSE06, relaxed": 1.78}}, "−1": {"away_Å": 3.7, "over_this_start,_with_that_move_but_no_barrier_eV": {"r²SCAN": 0.98, "HSE06": 1.26, "DD-PBE0": 1.68, "HISS": 1.64, "HSE06, relaxed": 1.29}}}, "search": "22 relaxations at neighbouring places, 13 NEBs and 15 saddles, some of which may be the same", "hops": [{"hop": "the spare oxide ion moves on", "the_spare's_place_moves,_whichever_O_takes_it,_by_Å": 1.82, "saddles_on_the_way": 1, "film's_change": {"furthest_move": "O by 1.82 Å", "move_over_0.5_Å": "6 O, 1 Ga and 2 In", "bonds_broken": "4 In–O, 2 Ga–O and 1 Zn–O", "bonds_made": "1 In–O and 3 Ga–O"}, "saddle": {"its_unstable_mode_moves_most": "O", "moving_O's_metals": "Ga at 1.83 Å (5 O), In at 2.07 Å (5 O)", "atoms_within_3.5_Å_of_the_moving_O_xyz": "O 0.00 0.00 0.00; Ga -1.58 -0.82 0.41; In 0.60 1.98 -0.02; O -0.57 -2.59 0.14; O -2.64 0.75 -0.32; O 2.36 1.26 0.76; In 2.46 -0.81 1.14; O -1.92 0.09 2.10; O -0.41 2.15 -1.87; Zn -0.06 0.27 2.89; O 2.36 -1.47 -0.86; O 0.99 -1.23 2.48; Ga -2.04 1.24 -2.00; O -0.90 2.79 1.24; Ga 1.16 -2.90 -0.77; Ga -2.48 1.80 1.48", "imaginary_wavenumber_cm⁻¹": 77}, "end": {"it_is": "an oxide ion", "its_anions": [{"atom": "O", "its_metals_(and_how_many_O_each_has)": "Ga at 1.85 Å (5 O), Ga at 2.04 Å (5 O), In at 2.12 Å (4 O)", "Bader_charge_e": -1.3}]}, "end_over_the_start_eV": {"r²SCAN": 0.05, "HSE06": -0.08, "DD-PBE0": -0.1, "HISS": -0.17, "HSE06, relaxed": -0.1}, "barrier_eV": {"r²SCAN": 0.53, "HSE06": 0.42, "DD-PBE0": 0.39, "HISS": 0.28, "HSE06, relaxed": 0.42}, "barrier's_range_across_methods": {"eV": 0.25, "percent_of_their_mean": 61}, "zero-point_change_eV": 0.03, "rates": {"100 °C": {"prefactor_THz": 25.0, "log10_of_the_rate_per_second": {"r²SCAN": 6.2, "HSE06": 7.8, "DD-PBE0": 8.1, "HISS": 9.6, "HSE06, relaxed": 7.7}, "range_in_decades": 3.3}, "250 °C": {"prefactor_THz": 33.0, "log10_of_the_rate_per_second": {"r²SCAN": 8.4, "HSE06": 9.5, "DD-PBE0": 9.8, "HISS": 10.8, "HSE06, relaxed": 9.5}, "range_in_decades": 2.4}, "400 °C": {"prefactor_THz": 37.0, "log10_of_the_rate_per_second": {"r²SCAN": 9.6, "HSE06": 10.5, "DD-PBE0": 10.7, "HISS": 11.5, "HSE06, relaxed": 10.4}, "range_in_decades": 1.9}}}, {"hop": "the spare oxide ion moves on", "the_spare's_place_moves,_whichever_O_takes_it,_by_Å": 4.83, "saddles_on_the_way": 2, "film's_change": {"furthest_move": "O by 2.35 Å", "move_over_0.5_Å": "4 O and 1 Ga", "bonds_broken": "3 In–O, 2 Ga–O and 2 Zn–O", "bonds_made": "3 Ga–O and 3 Zn–O"}, "saddle": {"its_unstable_mode_moves_most": "Zn", "moving_O's_metals": "Ga at 1.92 Å (5 O), Ga at 2.08 Å (5 O), Zn at 2.09 Å (5 O), Zn at 2.35 Å (5 O)", "atoms_within_3.5_Å_of_the_moving_O_xyz": "O 0.00 0.00 0.00; Ga 0.86 1.70 -0.29; Ga 1.17 -0.92 -1.46; Zn 0.57 -1.22 1.60; Zn -2.13 0.99 -0.13; O 2.38 0.50 -0.89; O -0.86 2.37 -1.12; O 0.37 0.14 -2.76; O 0.51 2.41 1.48; O -0.17 -2.32 -1.73; O -0.59 -0.23 2.92; O -1.25 -2.42 1.34; O -2.45 0.10 -1.90; O 1.39 -2.80 0.72; Ga -2.11 -1.11 2.22; Ga -0.39 1.54 2.87; Ga -1.70 -1.54 -2.35; O 2.24 -0.40 2.43; O -2.90 0.53 1.68; Zn 3.28 0.22 0.86", "imaginary_wavenumber_cm⁻¹": 92}, "end": {"it_is": "an oxide ion", "its_anions": [{"atom": "O", "its_metals_(and_how_many_O_each_has)": "Zn at 1.87 Å (5 O), Ga at 1.94 Å (5 O), Ga at 2.00 Å (5 O)", "Bader_charge_e": -1.31}]}, "end_over_the_start_eV": {"r²SCAN": 0.35, "HSE06": 0.23, "DD-PBE0": 0.19, "HISS": 0.04, "HSE06, relaxed": 0.21}, "barrier_eV": {"r²SCAN": 1.06, "HSE06": 1.03, "DD-PBE0": 1.03, "HISS": 1.03, "HSE06, relaxed": 1.01}, "barrier's_range_across_methods": {"eV": 0.05, "percent_of_their_mean": 5}, "zero-point_change_eV": 0.02, "other_saddles_that_slow_it": [{"over_r²SCAN's_highest_eV": {"r²SCAN": -0.01, "HSE06": -0.01, "DD-PBE0": -0.01, "HISS": -0.01}, "imaginary_wavenumber_cm⁻¹": 42, "zero-point_change_eV": 0.02, "prefactor_THz": {"100 °C": 30.0, "250 °C": 35.0, "400 °C": 38.0}}], "rates": {"100 °C": {"prefactor_THz": 39.0, "log10_of_the_rate_per_second": {"r²SCAN": -1.1, "HSE06": -0.7, "DD-PBE0": -0.6, "HISS": -0.6, "HSE06, relaxed": -0.4}, "range_in_decades": 0.7}, "250 °C": {"prefactor_THz": 47.0, "log10_of_the_rate_per_second": {"r²SCAN": 3.1, "HSE06": 3.4, "DD-PBE0": 3.4, "HISS": 3.5, "HSE06, relaxed": 3.6}, "range_in_decades": 0.5}, "400 °C": {"prefactor_THz": 50.0, "log10_of_the_rate_per_second": {"r²SCAN": 5.4, "HSE06": 5.6, "DD-PBE0": 5.7, "HISS": 5.7, "HSE06, relaxed": 5.8}, "range_in_decades": 0.4}}, "notes": ["Its rates count the other saddle given too, while the barrier and the prefactor beside them are those of r²SCAN's highest alone. A height over it is from single points at both saddles, as the search left them, with spin tested only at a narrow gap. Relaxed HSE06 takes HSE06's."]}], "barriers_of_the_other_hops_that_were_found,_in_r²SCAN_at_the_lower_cutoff_eV": [1.26, 1.4, 1.52, 1.57], "notes": ["r²SCAN's search also met a minimum 0.40 eV under the start, with the defect 5.2 Å away and 8 of the atoms moved by over 0.5 Å."]}, {"charge": "0", "start": {"it_is": "a peroxide ion", "bonds": ["O–O at 1.480 Å"], "its_anions": [{"atom": "O", "its_metals_(and_how_many_O_each_has)": "Ga at 1.89 Å (4 O), In at 2.37 Å (6 O)", "Bader_charge_e": -0.71}, {"atom": "O", "its_metals_(and_how_many_O_each_has)": "Ga at 1.94 Å (5 O), In at 2.20 Å (6 O)", "Bader_charge_e": -0.72}]}, "other_charges'_lowest_forms,_with_electrons_at_the_conduction_edge": {"−1": {"away_Å": 1.1, "over_this_start,_with_that_move_but_no_barrier_eV": {"r²SCAN": -0.5, "HSE06": -0.46, "DD-PBE0": -0.88, "HISS": -0.75, "HSE06, relaxed": -0.48}}, "−2": {"away_Å": 3.7, "over_this_start,_with_that_move_but_no_barrier_eV": {"r²SCAN": -1.49, "HSE06": -1.72, "DD-PBE0": -2.56, "HISS": -2.39, "HSE06, relaxed": -1.78}}}, "search": "36 relaxations at neighbouring places, 13 NEBs and 19 saddles, some of which may be the same", "hops": [{"hop": "the O–O bond passes to another pair of O", "saddles_on_the_way": 1, "film's_change": {"furthest_move": "O by 2.27 Å", "move_over_0.5_Å": "2 O", "bonds_broken": "1 In–O and 1 Ga–O"}, "saddle": {"its_unstable_mode_moves_most": "O", "bonds": ["O–O at 1.858 Å", "O–O at 2.049 Å"], "its_anions": [{"atom": "O", "its_metals_(and_how_many_O_each_has)": "Zn at 2.02 Å (4 O), Zn at 2.10 Å (5 O), In at 2.17 Å (5 O), In at 2.42 Å (6 O)", "Bader_charge_e": -0.99}, {"atom": "O", "its_metals_(and_how_many_O_each_has)": "Zn at 2.05 Å (5 O), In at 2.08 Å (6 O)", "Bader_charge_e": -0.65}, {"atom": "O", "its_metals_(and_how_many_O_each_has)": "Ga at 1.86 Å (4 O), Ga at 1.94 Å (5 O), In at 2.28 Å (6 O)", "Bader_charge_e": -1.13}], "moving_O's_metals": "Zn at 2.05 Å (5 O), In at 2.08 Å (6 O)", "atoms_within_3.5_Å_of_the_moving_O_xyz": "O 0.00 0.00 0.00; O -1.38 1.21 0.28; O 1.46 -1.40 -0.35; Zn -1.84 -0.59 -0.69; In 0.93 1.67 0.81; Ga 1.27 -2.11 1.36; O -1.21 -1.82 -1.98; O -2.53 -1.29 0.98; O -0.27 1.05 2.82; O 2.85 0.75 0.81; In -2.15 0.42 2.14; In 0.80 -1.56 -2.53; O 0.78 0.54 -2.96; O 0.01 -1.73 2.59; O 1.37 2.78 -0.90; Ga 3.28 -0.73 -0.28", "imaginary_wavenumber_cm⁻¹": 286}, "end": {"it_is": "a peroxide ion", "bonds": ["O–O at 1.491 Å"], "its_anions": [{"atom": "O", "its_metals_(and_how_many_O_each_has)": "Zn at 1.98 Å (4 O), In at 2.13 Å (5 O)", "Bader_charge_e": -0.71}, {"atom": "O", "its_metals_(and_how_many_O_each_has)": "Zn at 1.95 Å (4 O), In at 2.10 Å (5 O)", "Bader_charge_e": -0.7}]}, "end_over_the_start_eV": {"r²SCAN": 0.37, "HSE06": 0.31, "DD-PBE0": 0.29, "HISS": 0.23, "HSE06, relaxed": 0.3}, "barrier_eV": {"r²SCAN": 1.07, "HSE06": 1.4, "DD-PBE0": 1.46, "HISS": 1.67, "HSE06, relaxed": 1.41}, "barrier's_range_across_methods": {"eV": 0.6, "percent_of_their_mean": 43}, "zero-point_change_eV": -0.05, "rates": {"100 °C": {"prefactor_THz": 21.0, "log10_of_the_rate_per_second": {"r²SCAN": -1.2, "HSE06": -5.6, "DD-PBE0": -6.4, "HISS": -9.2, "HSE06, relaxed": -5.7}, "range_in_decades": 8.1}, "250 °C": {"prefactor_THz": 17.0, "log10_of_the_rate_per_second": {"r²SCAN": 2.9, "HSE06": -0.3, "DD-PBE0": -0.9, "HISS": -2.9, "HSE06, relaxed": -0.3}, "range_in_decades": 5.8}, "400 °C": {"prefactor_THz": 16.0, "log10_of_the_rate_per_second": {"r²SCAN": 5.1, "HSE06": 2.7, "DD-PBE0": 2.2, "HISS": 0.7, "HSE06, relaxed": 2.6}, "range_in_decades": 4.5}}}], "barriers_of_the_other_hops_that_were_found,_in_r²SCAN_at_the_lower_cutoff_eV": [1.09, 1.33, 1.33, 1.46, 1.52, 1.63, 1.69, 2.67], "notes": ["In r²SCAN, HSE06, DD-PBE0, HISS and relaxed HSE06, another charge's lowest form lies under the top of every hop that was found, so it may sooner change its charge in a film that has free electrons. Doing so in place may take more."]}], "note_on_the_runs": "A run of rough relaxations has up to four, with the time of all and the steps of the longest.", "run_times": ["rough r²SCAN relaxations of a search, in our DFT code, 15 runs (175 atoms): 322 to 1,504 s each on 4 vCPUs (AMD EPYC, AMD EPYC 9755, Intel Xeon).", "rough r²SCAN bands, with their saddles and descents, in our DFT code, 26 runs (175 atoms): 826 to 5,185 s each on 4 vCPUs (AMD EPYC, AMD EPYC 9755, Intel Xeon).", "r²SCAN saddle search and single point, in our DFT code, 3 runs (175 atoms): 219 to 383 s each on 8 vCPUs (AMD EPYC, Intel Xeon).", "single points in HSE06, DD-PBE0, HISS, with the search for lower states, in our DFT code, 6 runs (175 atoms): 40 to 84 s each on one H100.", "HSE06 saddle search and single point, in our DFT code, 3 runs (175 atoms): 27 to 37 s each on one H100.", "r²SCAN relaxation and single point, in our DFT code, 3 runs (175 atoms): 188 to 239 s each on 8 vCPUs (AMD EPYC, AMD EPYC 9755).", "HSE06 relaxation and single point, in our DFT code, 3 runs (175 atoms): 22 to 30 s each on one H100.", "the whole cell's rough r²SCAN force constants, by finite differences, in our DFT code, 6 runs (175 atoms): 178 to 217 s each on one H100.", "single points in r²SCAN, HSE06, DD-PBE0, HISS, with the search for lower states, in our DFT code, 2 runs (175 atoms): 42 to 43 s each on one H100."]}